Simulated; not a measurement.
{"formula": "Cs2CrTe3O12", "space_group": "R-3m", "property": "altermagnetism and spin splitting", "method": {"name": "r²SCAN", "program": "dft", "known_error": "Its classing of a given order agreed with a second analysis for all 137 antiferromagnets in our tests, so it is as sure as the calculated order and structure."}, "notes": ["These values belong to the calculated collinear order, which may well not be the real one, and another order would have others.", "The values leave out spin–orbit coupling.", "The remaining notes are on the crystal's structure and ground state.", "r²SCAN can choose the wrong magnetic order, or give one to a crystal that really has none."], "caution": "The crystal's structure or ground state is in some doubt; see the notes after the results.", "values": {"is_altermagnet": false, "largest_spin_moment_within_a_sphere_μB": 1.65}, "structure": {"cell": {"a": 7.207, "c": 17.225}, "sites": [["Cs", "6c", 0, 0, 0.3708], ["Cr", "3a", 0, 0, 0], ["Te", "9d", 0.5, 0, 0.5], ["O", "18h", 0.127, 0.873, 0.9386], ["O", "18h", 0.1303, 0.8697, 0.1933]], "relaxed_in": "r²SCAN", "starting_structure": "a guess, made by putting other elements into another crystal's structure, and relaxing or resizing it with learned potentials"}, "ground_state": {"method": "r²SCAN", "program": "dft", "energy_above_hull_meV_per_atom": 0, "magnetic_order": "antiferromagnetic"}, "notes_on_the_results": {"notes": ["In the calculated order, spins are opposed in 1/3 of the Cr–Cr pairs at 7.09 Å and in 2/3 at 7.21 Å. The real crystal's pattern can be another.", "It isn't an altermagnet, since a translation takes one spin's atoms to the other's, which makes the two spins' bands the same at every k-point. None of the orders that were searched is one.", "The remaining notes are on the crystal's structure and ground state.", "In its magnetic order, a distortion strains the crystal by up to 0.4% and shifts atoms by up to 0.03 Å, which is averaged out in the structure that is given.", "Without a U, the gap in r²SCAN of a compound with moments on an open d shell can be several times too narrow."]}}